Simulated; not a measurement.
{"formula": "Y2Rh5Sb2", "space_group": "P4/mmm", "property": "Bader charges", "method": {"name": "r²SCAN, with Bader's analysis of the density", "program": "our DFT code", "known_error": "In our tests on over 100 crystals, our DFT code's and VASP's mean charges of an element differed by 0.01 e in the median, and by about 0.3 e at most, in perchlorates, where our DFT code's match a calculation with all the electrons."}, "notes": ["Sites are numbered by element in the order of the structure's list, and are given only where an element's atoms differ by 0.05 e or more.", "A Bader charge is not an oxidation state: in a salt it's usually smaller, and in an alloy it also counts how the atoms share the space.", "Our own script averages the atoms' charges, and gives any maximum of the density on a bond between two like atoms of a non-metal or metalloid to those atoms.", "Electrons between the atoms, as in an electride, count as an atom's unless the density has a maximum there.", "The values leave out spin–orbit coupling."], "values": {"mean_charges_e": {"Y": 1.77, "Rh": -0.69, "Sb": -0.04}, "charges_of_unlike_sites_e": {"Y1": 1.71, "Y2": 1.82, "Rh1": -0.53, "Rh2": -0.73}, "mean_basin_volumes_Å3": {"Y": 15.0, "Rh": 19.6, "Sb": 21.7}}, "structure": {"cell": {"a": 4.337, "c": 9.104}, "sites": [["Y", "1a", 0, 0, 0], ["Y", "1b", 0, 0, 0.5], ["Rh", "1c", 0.5, 0.5, 0], ["Rh", "4i", 0, 0.5, 0.2096], ["Sb", "2h", 0.5, 0.5, 0.3457]], "relaxed_in": "r²SCAN", "starting_structure": "a guess, made by putting other elements into a known structure and scaling its cell"}, "ground_state": {"method": "r²SCAN", "program": "our DFT code", "energy_above_hull_meV_per_atom": 173, "magnetic_order": "none"}, "run_times": {"this_property": ["Our DFT code, r²SCAN single point with Bader charges (9 atoms, 512 k-points): 22 s on 4 vCPUs (AMD EPYC)."]}}